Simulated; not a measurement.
{"formula": "Rb3MnS3", "space_group": "P2_1/c", "property": "Bader charges", "method": {"name": "r²SCAN+rVV10, with Bader's analysis of the density", "program": "our DFT code", "known_error": "In our tests on over 100 crystals, our DFT code's and VASP's mean charges of an element differed by 0.01 e in the median, and by about 0.3 e at most, in perchlorates, where our DFT code's match a calculation with all the electrons."}, "notes": ["Sites are numbered by element in the order of the structure's list, and are given only where an element's atoms differ by 0.05 e or more.", "A Bader charge is not an oxidation state: in a salt it's usually smaller, and in an alloy it also counts how the atoms share the space.", "Our own script averages the atoms' charges, and gives any maximum of the density on a bond between two like atoms of a non-metal or metalloid to those atoms.", "The remaining notes are on the crystal's structure and ground state.", "Without a U, the gap in r²SCAN+rVV10 of a compound with moments on an open d shell can be several times too narrow.", "r²SCAN+rVV10 can choose the wrong magnetic order, or give one to a crystal that really has none."], "values": {"mean_charges_e": {"Rb": 0.8, "Mn": 1.2, "S": -1.2}, "charges_of_unlike_sites_e": {"S1": -1.24, "S2": -1.15, "S3": -1.21}, "mean_basin_volumes_Å3": {"Rb": 28.8, "Mn": 12.4, "S": 36.8}}, "structure": {"cell": {"a": 7.767, "b": 13.039, "c": 10.4, "beta": 127.41}, "sites": [["Rb", "4e", 0.0976, 0.1356, 0.4779], ["Rb", "4e", 0.1296, 0.0782, 0.8824], ["Rb", "4e", 0.3776, 0.6864, 0.5715], ["Mn", "4e", 0.4377, 0.0552, 0.3479], ["S", "4e", 0.1578, 0.1663, 0.1949], ["S", "4e", 0.3971, 0.6134, 0.8903], ["S", "4e", 0.3954, 0.5464, 0.2687]], "relaxed_in": "r²SCAN+rVV10", "starting_structure": "a guess, made by putting other elements into another crystal's structure, and relaxing or resizing it with learned potentials"}, "ground_state": {"method": "r²SCAN+rVV10", "program": "our DFT code", "energy_above_hull_meV_per_atom": 24, "magnetic_order": "antiferromagnetic"}, "run_times": {"this_property": ["Our DFT code, r²SCAN+rVV10 single point with Bader charges (28 atoms, 48 k-points, spin-polarised): 2.0 min on 16 vCPUs (Intel Xeon)."]}}